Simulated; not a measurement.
{"property": "local vibrational modes of a defect", "host": "wurtzite AlN", "formula": "AlN", "defect": "O on a site of N paired with a vacancy of Al", "symbol": "O_N–v_Al", "charge": "-2", "space_group_of_the_host": "P6_3mc", "series": ["Local modes of O on a site of N paired with another defect, in wurtzite AlN", "Local modes of O_N–v_Al in wurtzite AlN, by charge", "Local modes of O_N–v_Al(-2) across hosts"], "method": "Every value is calculated by DFT, and not measured, in the plane-wave PAW program VASP 6.6.1, and is in the meta-GGA r²SCAN unless it's under another method's name. The cell has 72 sites, on the lattice of r²SCAN in our DFT code, with one mean-value k-point, a cutoff of 500 eV and the PAW files Al, N_GW_new and O_GW_new. Its charge has a uniform background, and its forces no correction for that. Each run began with a rough one in PBEsol, from neutral atoms, whose mismatch in charge can set off a BRMIX warning there. The form and spin that it starts from were the lowest at this charge in HSE06, in a search of many sites, shapes and spins in our DFT code, on an earlier build, in which this charge is stable for some Fermi levels. That leaves out states whose carrier spreads into the host's bands. Such a search misses a lower form in about 4% of cases. r²SCAN relaxed that start, and moved the light atom (O#1) by ±0.02 Å along three axes. The other force constants began as the perfect supercell's in r²SCAN, with guessed springs for new bonds. Those that a local mode needs were then calculated, by further moves along it, until at least 95% of it lay along calculated moves. That analysis is by our own code. To compare methods, the screened hybrid HSE06 and the GGAs PBEsol and RPBE were each set to relax the defect in that cell, and to move one light atom there along its stiffest axis. All keep that one lattice. Each method's own would change its values. There is no dispersion term, spin–orbit coupling, temperature or zero-point expansion of the lattice.", "lab_check": "For modes of heavier atoms, r²SCAN passed a check against 45 measured lines in semiconductors, with none in an oxide. It found no mode for one. Its harmonic values of the rest were 2.0% off on average and 9% at worst, and its changes between defects in one host were 8% off, with the right sign in 269 of the 270 that were over 3%. HSE06 was about 2% off, and PBEsol and RPBE 3 to 4% too low. Over both H and heavier atoms, 45 isotope shifts were 4.6% off. Most of the measured lines were read in abstracts, reviews and tables, and no mode in a gap of the host's bands was among them.", "known_error": "In 95 defects in oxides, nitrides and other crystals with wide gaps, a cell of about twice this size changed local modes by 0.5% on average and 2.6% at most, but for one that relaxed otherwise. A 2×2×2 k-mesh changed those of about 120 defects by 0.2% on average and 3% at most. Harder PAW files at 950 eV changed 115 defects' modes by 0.5% on average and 7% at most. Moving every atom changed three defects' by at most 0.2%. A mode near a band's edge can count as local in one cell and not in another, and one can be missed if it's weakly localised, above all in a gap, or if it lies mostly on a displaced neighbour. Under 1,000 cm⁻¹ HSE06's values, which come from its forces, are now and then rough. ", "definitions": "A local mode here lies outside the perfect crystal's phonon bands (over 1% above their top, or in a gap and 2.5% clear of them), and has at least 30% of its kinetic energy on the light atoms and their neighbours. The defect's other atoms may have modes of their own, which are given apart, and only where they were calculated and lie over 2% above the bands. The point group is that of the atoms within about 3 Å of the defect, to 0.05 Å. Modes that it makes degenerate are given as one, at their mean, since the cell's shape and its k-points can split them, and can lower the point group too. Wavenumbers are harmonic unless they're called anharmonic, and are for each element's commonest isotope. Whether a mode shows in infrared absorption or Raman scattering isn't calculated. A light atom's force constants and own wavenumbers are with every other atom held, along its three principal axes, and aren't lines of a spectrum. Its quartiles are those of the wavenumbers among which its kinetic energy along that axis is shared once all atoms move. Inside the host's bands these are rough, since they rest mostly on the perfect crystal's force constants, and are no sharp lines. A small v is a vacancy.", "structure_in_r²SCAN": {"shape": "One O lies 0.30 Å from a 4-fold site of N, with 3 Al at 1.81 to 1.83 Å. A 4-fold site of Al is empty, 2.18 Å from the O.", "point_group": "Cs", "atoms_Å": {"O#1": "0.000 0.000 0.000", "Al#2": "-1.555 0.622 0.694", "Al#3": "1.557 0.622 0.694", "Al#4": "-0.002 -0.296 -1.811"}, "largest_force_left_eV/Å": 0.006}, "electrons_in_r²SCAN": {"net_spin_μB": 0, "least_gap_within_one_spin_at_the_k_point_eV": 4.41, "energies_of_other_net_spins_above_it_unrelaxed_eV": {"2 μB": 4.62}}, "top_of_the_host's_phonon_bands_in_r²SCAN": "898 cm⁻¹, from the force constants of a perfect cell of 160 sites. Those lack the long-range field of the longest longitudinal optical waves, which may lie higher, or in a gap. Without that field a gap among the optical bands can also close, and a mode in it then isn't listed.", "local_modes": "In r²SCAN none was found about O#1, whose motion is shared among the host's own modes, or only weakly localised.", "light_atoms_in_r²SCAN": [{"atom": "O#1", "neighbours_Å": {"Al#2": 1.813, "Al#3": 1.814, "Al#4": 1.835}, "principal_axes": [{"axis": "-1.00 0.02 0.02", "force_constant_eV/Å²": 23.1, "own_wavenumber_cm⁻¹": 627, "quartiles_cm⁻¹": [550, 670, 710]}, {"axis": "0.03 0.37 0.93", "force_constant_eV/Å²": 20.6, "own_wavenumber_cm⁻¹": 592, "quartiles_cm⁻¹": [570, 620, 670]}, {"axis": "0.01 0.93 -0.37", "force_constant_eV/Å²": 8.24, "own_wavenumber_cm⁻¹": 374, "quartiles_cm⁻¹": [290, 350, 420]}]}], "own_wavenumber_of_O#1_along_its_stiffest_axis": {"by_method_cm⁻¹": {"r²SCAN": 627, "HSE06": 625, "PBEsol": 614, "RPBE": 615, "r²SCAN on a shifted 2×2×2 k-mesh": 627}, "methods'_range_as_%_of_their_mean": 2.0}, "bonds_by_method_Å": {"mean from O#1 to Al#2, Al#3 and Al#4": {"r²SCAN": 1.821, "HSE06": 1.821, "PBEsol": 1.823, "RPBE": 1.827, "r²SCAN on a shifted 2×2×2 k-mesh": 1.821}}, "host_crystal": {"primitive_cell_Å": ["3.1071 0.0000 0.0000", "-1.5536 2.6908 0.0000", "0.0000 0.0000 4.9789"], "supercell_matrices": {"72 sites": [[-3, -1, -1], [3, 1, -1], [0, -3, 1]]}}, "run_times": ["r²SCAN relaxation, force constants and local modes, in VASP, in the small cell (71 atoms): 947 s on 16 vCPUs (Intel Xeon).", "HSE06 relaxation and displacements, in VASP, in the small cell (71 atoms): 336 s on 16 vCPUs (AMD EPYC).", "PBEsol relaxation and displacements, in VASP, in the small cell (71 atoms): 147 s on 16 vCPUs (AMD EPYC).", "RPBE relaxation and displacements, in VASP, in the small cell (71 atoms): 220 s on 16 vCPUs (Intel Xeon).", "r²SCAN relaxation and displacements, in VASP, in the small cell, on a 2×2×2 k-mesh (71 atoms): 671 s on 16 vCPUs (AMD EPYC).", "r²SCAN single point at another spin, in VASP, in the small cell (71 atoms): 313 s on 16 vCPUs (AMD EPYC)."]}